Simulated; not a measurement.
{"formula": "FrLiCO3", "space_group": "P2_1/c", "property": "orbital make-up of the electronic states", "method": {"name": "r²SCAN, with Löwdin's projections of the states", "program": "our DFT code", "known_error": "In our tests on 61 crystals, our DFT code and VASP agreed within 0.05 eV on a centre and 1 point on a share nine times in ten, but another choice of orbitals often changes a share by 10 to 60% of itself, and typically moves a centre by 0.1 eV, or by 0.3 for an early metal's d and 0.7 for a metal's p."}, "notes": ["Our DFT code projects the states on free atoms' orbitals, made orthogonal by Löwdin's method, and our own script averages over energy, so counts and shares are approximate.", "A shell's centre is the mean energy of the middle 80% of its filled states, over all its element's atoms, and its marks are the means around their 10% and 90% points. Its count includes its share of the bonds, so a formally empty shell has one too.", "What a shell has below the lowest energy that is counted, as in the 2s bands of N, O and F, is left out, so its count can be short.", "Energies are from the valence-band top, and states are counted down to −12 eV. A shell may have gaps between its marks, so its centre is a mean and needn't be a level. Weight in a distant band can pull a mark far out, and the centre too.", "The shares of the highest filled and the lowest empty state are means over any states that are degenerate with them. Those within 0.3 eV can differ, since a flatter band nearby can outweigh that state.", "The values leave out spin–orbit coupling.", "The remaining notes are on the crystal's structure and ground state.", "Nearly all the compounds of Fr from which the hull is built are copies of like elements' compounds, so a missing competing phase is likelier than usual.", "The gap in r²SCAN is typically 20 to 30% too narrow, by our tests."], "caution": "Some of these results are doubtful; see the notes after them.", "values": {"filled_shells": {"C 2p": {"electrons_per_atom": 1.4, "centre_eV": -5.75, "lower_mark_eV": -6.7, "upper_mark_eV": -4.8}, "O 2p": {"electrons_per_atom": 4.9, "centre_eV": -2.87, "lower_mark_eV": -6.8, "upper_mark_eV": -0.6}}, "shares_within_0.3_eV_of_the_valence_band_top_percent": {"O 2p": 98, "the rest": 1}, "shares_within_0.3_eV_of_the_conduction_band_bottom_percent": {"C 2p": 3, "O 2p": 2, "the rest": 95}, "shares_of_the_highest_filled_state_percent": {"O 2p": 99, "the rest": 1}, "shares_of_the_lowest_empty_state_percent": {"C 2p": 2, "O 2p": 1, "the rest": 97}}, "structure": {"cell": {"a": 7.476, "b": 7.165, "c": 8.184, "beta": 118}, "sites": [["Fr", "4e", 0.1607, 0.1304, 0.3211], ["Li", "4e", 0.4181, 0.5768, 0.3173], ["C", "4e", 0.3289, 0.6685, 0.6047], ["O", "4e", 0.1987, 0.704, 0.0789], ["O", "4e", 0.2982, 0.5393, 0.4843], ["O", "4e", 0.4981, 0.666, 0.7591]], "relaxed_in": "r²SCAN", "starting_structure": "a guess, made by putting other elements into another crystal's structure, with its cell estimated from like compounds, by learned potentials and a fit to DFT's volumes"}, "ground_state": {"method": "r²SCAN", "program": "our DFT code", "energy_above_hull_meV_per_atom": 0, "magnetic_order": "none"}, "notes_on_the_results": {"notes": ["The rest of the states lies in shells that aren't named, such as most elements' outer s, or in no orbital, as between the atoms. At the conduction-band bottom it is so large that the named shells are a poor description. Most metals' empty p shells aren't projected on, so their neighbours' counts and shares take in part of that weight."]}, "run_times": {"this_property": ["Our DFT code, r²SCAN single point with density of states (24 atoms, 4×4×4 k-mesh, 576-point k-mesh for the density of states): 1.8 min on 16 vCPUs (Intel Xeon)."]}}